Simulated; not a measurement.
{"material": "I4/mmm Sr₄P₂O(101) on R-3m Bi₂Te₂S(0001)", "family": "junctions of semiconductors and insulators", "design": {"substrate": "Bi2Te2S", "film": "Sr4P2O", "fit": 1}, "method": "One abrupt interface between two stoichiometric slabs in vacuum, at 0 K, with the film strained to the substrate. Indices are on the axes of each space group's standard setting. Each crystal was relaxed beforehand in r²SCAN+rVV10 in VASP. The learned potential PET-MAD ranked its faces and endings, and with D3 chose the arrangement, and but for magnetic metals and some other magnets set the film's thinning and inner displacements and each slab's far face, which DFT holds as they are. r²SCAN+rVV10 in our DFT code (PAW, 480 eV, dipole correction) relaxed up to 6 Å on each side of the interface, and the same atoms of each slab alone, for up to three pairs of endings. The values are those of the pair with the highest work of separation less the cost of its two cuts, which is the potential's less what the bare slabs gain in DFT. Band edges are those of the unstrained bulk crystals in HSE06, plus any spin–orbit shift, lined up by the atoms' potentials in each slab's middle, and followed to the interface along any field there. The spin–orbit shifts of Bi₂Te₂S are HSE06's own, on that build. They're how far the whole zone's edges move, against the mean potential, when the coupling is turned on. The spin–orbit shifts of Sr₄P₂O are from r²SCAN in VASP.", "check_against_measurements": {"summary": "The valence offsets were compared with published measurements on 103 pairs, whatever face was measured, and the conduction offsets on 40, many of them derived from measured gaps. They were 0.91 and 0.93 eV off (root mean square). Half of the valence offsets were within 0.38 eV, but 19 missed by over 1 eV, and the worst by 3.9 eV. Sorted afterwards, those with a face that is said to be made neutral by a partly filled plane, or with a warning of a field, did no better than predicting no change, and those with a gap of over 6 eV were about 1.2 eV off. The work and the dipole are unchecked. About a fifth of the library was added after this comparison: most of its magnets, ordered alloys and semimetals, every crystal of over 24 atoms, and those with Pr, Nd or a noble gas.", "properties": {"valence offset": {"bar": "missed, with a mean error in a change of 0.92 eV, against a bar of 0.35 and 1.76 for predicting no change", "least_change_taken_as_resolved": "0.95 eV"}, "conduction offset": {"bar": "missed, with a mean error in a change of 0.70 eV, against a bar of 0.35 and 1.42 for predicting no change", "least_change_taken_as_resolved": "0.95 eV"}}}, "known_limit": "Our DFT code often warns that a k-mesh, which is shifted off Γ, lacks the crystal's symmetry. For 107 bulk crystals with that warning, the HSE06 gaps were within 0.1 eV of VASP's. Its effect on the slabs is untested.", "warnings": ["Nothing tests how far the two crystals would react in time, or whether this interface could be grown. Other faces, endings or oxygen contents can give very different values."], "caution": "Some of these results are doubtful; see the notes after them.", "substrate": {"formula": "Bi2Te2S", "space_group": "R-3m", "lattice_lengths_A": [4.259, 4.259, 30.581], "face": "(0001)", "cells_in_the_ending": 1, "outer_planes_before_relaxing": "Te, Bi at 1.8 Å", "on_the_relaxed_bare_face": "each element's outermost atom lies at a depth of 0.0 Å for Te, 1.8 Å for Bi and 3.5 Å for S", "hse06_gap_eV": 0.14, "r2scan_rvv10_gap_without_spin_orbit_coupling_eV": 0.61, "spin_orbit_coupling_included": true, "bare_ionisation_energy_eV": 5.34, "bare_electron_affinity_eV": 5.2}, "film": {"formula": "Sr4P2O", "space_group": "I4/mmm", "lattice_lengths_A": [4.796, 4.796, 15.947], "face": "(101)", "cells_in_the_ending": 1, "outer_planes_before_relaxing": "Sr, P at 0.9 Å, Sr at 1.5 Å, P at 2.1 Å", "on_the_relaxed_bare_face": "each element's outermost atom lies at a depth of 0.0 Å for Sr, 0.6 Å for P and 3.0 Å for O", "note": "The lattice lengths are the unstrained crystal's, and the bare levels the strained film's.", "hse06_gap_eV": 1.91, "r2scan_rvv10_gap_without_spin_orbit_coupling_eV": 1.52, "spin_orbit_coupling_included": true, "bare_ionisation_energy_eV": 3.34, "bare_electron_affinity_eV": 1.43}, "fit": "3 cells of Sr₄P₂O(101) on 8 of Bi₂Te₂S(0001), with [13-1] along [41-50], in 125.7 Å² and 225 atoms; the film is strained by +2.5% and +2.3% in the plane and −0.8% along its normal", "values": {"valence_offset_eV": null, "conduction_offset_eV": null, "work_of_separation_J_per_m2": 0.6, "shortest_distance_across_A": 2.52, "interface_dipole_eV": null, "alignment": null}, "standard_errors": {"valence_offset_eV": null, "conduction_offset_eV": null, "interface_dipole_eV": null}, "definitions": {"valence_offset_eV": "The film's valence edge less the substrate's.", "conduction_offset_eV": "The film's conduction edge less the substrate's.", "work_of_separation_J_per_m2": "The energy to part the interface into two relaxed slabs, with the film still strained.", "shortest_distance_across_A": "The shortest distance between an atom of the substrate and one of the film.", "interface_dipole_eV": "How far joining raises the film's levels against the substrate's, from where a common vacuum level puts them.", "standard_errors": "Rough allowances for tied endings, a field in a slab, charge in r²SCAN's bands or a semimetal's gap on the k-mesh. They aren't statistical, and leave out the method's own error."}, "search": ["the learned potential PET-MAD, with D3's dispersion, relaxed 32 placings of 2 pairs of endings, and has a work of separation of 0.71 J/m² for this one", "Bi₂Te₂S ends, before relaxing and in one cell of its face, in Te, Bi at 1.8 Å", "Sr₄P₂O ends, before relaxing and in one cell of its face, in Sr, P at 0.9 Å, Sr at 1.5 Å, P at 2.1 Å"], "other_endings": null, "bonding": "shortest distance across 2.52 Å (P–Te, the film's atom first); contacts within 1.17 times their covalent radii and 0.7 Å of both atoms' shortest: P–Te 0.8 per nm² at 2.52 Å, Sr–Te 8.0 per nm² at 3.19–3.67 Å", "structure": {"cell_A": [[-2.13, 11.066, 0.0], [-10.648, -3.689, 0.0], [0.0, 0.0, 64.8]], "symbols": "Te Bi S Bi Te Te Bi S Bi Te Te Bi S Bi Te Te Bi S Bi Te Te Bi S Bi Te Te Bi S Bi Te Te Bi S Bi Te Te Bi S Bi Te Te Bi S Bi Te Te Bi S Bi Te Te Bi S Bi Te Te Bi S Bi Te Te Bi S Bi Te Te Bi S Bi Te Te Bi S Bi Te Te Bi S Bi Te Te Bi S Bi Te Te Bi S Bi Te Te Bi S Bi Te Te Bi S Bi Te Te Bi S Bi Te Te Bi S Bi Te Te Bi S Bi Te Te Bi S Bi Te Sr O Sr P Sr P Sr Sr O Sr P Sr P Sr Sr O Sr P Sr P Sr Sr O Sr P Sr P Sr Sr O Sr P Sr P Sr Sr O Sr P Sr P Sr Sr O Sr P Sr P Sr Sr O Sr P Sr P Sr Sr O Sr P Sr P Sr Sr O Sr P Sr P Sr Sr O Sr P Sr P Sr Sr O Sr P Sr P Sr Sr O Sr P Sr P Sr Sr O Sr P Sr P Sr Sr O Sr P Sr P Sr", "substrate_atoms": 120, "positions_from_the_learned_potential_A": [[-6.38, 3.69, 6.74], [-6.38, 1.24, 8.51], [-8.51, 2.46, 10.26], [-6.39, 3.69, 11.98], [-6.39, 1.23, 13.76], [-8.52, 2.46, 16.94], [-8.52, 0.0, 18.71], [-6.39, 1.23, 20.44], [-8.52, 2.46, 22.17], [-8.52, 0.0, 23.95], [-6.39, 1.23, 27.13], [-8.52, 2.46, 28.91], [-8.53, 0.04, 30.68], [-6.42, 1.3, 32.33], [-8.46, 2.46, 34.22], [-8.51, 7.38, 6.74], [-8.51, 4.92, 8.51], [-10.64, 6.15, 10.26], [-8.52, 7.38, 11.98], [-8.52, 4.92, 13.76], [-10.65, 6.15, 16.94], [-10.65, 3.69, 18.71], [-8.52, 4.92, 20.44], [-10.65, 6.15, 22.17], [-10.65, 3.69, 23.95], [-8.52, 4.92, 27.13], [-10.65, 6.15, 28.91], [-10.64, 3.68, 30.72], [-8.55, 4.9, 32.36], [-10.67, 6.14, 34.1], [-2.12, 3.69, 6.74], [-2.12, 1.24, 8.51], [-4.25, 2.46, 10.26], [-2.13, 3.69, 11.98], [-2.13, 1.23, 13.76], [-4.26, 2.46, 16.94], [-4.26, 0.0, 18.71], [-2.13, 1.23, 20.44], [-4.26, 2.46, 22.17], [-4.26, 0.0, 23.95], [-2.13, 1.23, 27.13], [-4.26, 2.46, 28.91], [-4.23, -0.03, 30.67], [-2.19, 1.31, 32.38], [-4.3, 2.46, 34.28], [-4.25, 7.38, 6.74], [-4.25, 4.92, 8.51], [-6.38, 6.15, 10.26], [-4.26, 7.38, 11.98], [-4.26, 4.92, 13.76], [-6.39, 6.15, 16.94], [-6.39, 3.69, 18.71], [-4.26, 4.92, 20.44], [-6.39, 6.15, 22.17], [-6.39, 3.69, 23.95], [-4.26, 4.92, 27.13], [-6.39, 6.15, 28.91], [-6.38, 3.71, 30.66], [-4.26, 4.83, 32.41], [-6.37, 6.13, 34.19], [-4.25, 0.0, 6.74], [-6.38, 8.61, 8.51], [-6.38, -1.23, 10.26], [-4.26, -0.0, 11.98], [-6.39, 8.61, 13.76], [-6.39, -1.23, 16.94], [-8.52, 7.38, 18.71], [-6.39, 8.61, 20.44], [-6.39, -1.23, 22.17], [-8.52, 7.38, 23.95], [-6.39, 8.61, 27.13], [-6.39, -1.23, 28.91], [-8.6, 7.34, 30.67], [-6.27, 8.63, 32.28], [-6.38, -1.26, 33.9], [-8.51, 0.0, 6.74], [-8.51, -2.45, 8.51], [-10.64, -1.23, 10.26], [-8.52, -0.0, 11.98], [-8.52, -2.46, 13.76], [-10.65, -1.23, 16.94], [-10.65, -3.69, 18.71], [-8.52, -2.46, 20.44], [-10.65, -1.23, 22.17], [-10.65, -3.69, 23.95], [-8.52, -2.46, 27.13], [-10.65, -1.23, 28.91], [-0.06, -0.0, 30.66], [-8.55, -2.53, 32.27], [-10.66, -1.25, 34.23], [-10.64, 3.69, 6.74], [-10.64, 1.24, 8.51], [-2.12, 6.15, 10.26], [-10.65, 3.69, 11.98], [-10.65, 1.23, 13.76], [-2.13, 6.15, 16.94], [-2.13, 3.69, 18.71], [-10.65, 1.23, 20.44], [-2.13, 6.15, 22.17], [-2.13, 3.69, 23.95], [-10.65, 1.23, 27.13], [-2.13, 6.15, 28.91], [-2.1, 3.68, 30.7], [-10.59, 1.23, 32.37], [-2.14, 6.17, 34.17], [-10.64, -3.69, 6.74], [-2.12, 8.61, 8.51], [-4.25, 9.84, 10.26], [-2.13, 11.07, 11.98], [-2.13, 8.61, 13.76], [-4.26, 9.84, 16.94], [-4.26, 7.38, 18.71], [-2.13, 8.61, 20.44], [-4.26, 9.84, 22.17], [-4.26, 7.38, 23.95], [-2.13, 8.61, 27.13], [-4.26, 9.84, 28.91], [-4.22, 7.39, 30.63], [-2.21, 8.62, 32.34], [-4.31, 9.85, 34.19], [-6.95, -2.07, 58.06], [-7.22, 7.31, 57.93], [-4.02, 3.01, 56.82], [-5.56, 0.33, 56.28], [-6.47, 8.6, 56.01], [-9.85, 7.67, 55.24], [-2.81, 0.2, 54.28], [-6.34, -1.0, 53.58], [-6.34, 8.83, 53.58], [-7.65, 6.56, 52.8], [-4.88, 1.54, 51.95], [-5.94, 9.53, 51.32], [-6.98, -2.15, 50.7], [-2.09, 1.45, 49.85], [-5.58, 0.31, 49.05], [-3.45, -0.91, 49.05], [-6.95, 7.78, 48.25], [-4.18, 2.77, 47.39], [-3.1, -0.31, 46.77], [-6.28, -0.93, 46.14], [-1.38, 2.67, 45.29], [-4.88, 1.53, 44.49], [-2.74, 0.31, 44.49], [-6.24, 9.0, 43.69], [-3.47, 3.99, 42.84], [-2.39, 0.92, 42.22], [-5.62, 0.26, 41.74], [-7.12, -2.35, 40.73], [-4.16, 2.78, 39.89], [-2.04, 1.53, 39.87], [-3.39, -0.93, 39.4], [-7.02, 7.61, 38.42], [-1.94, 1.62, 37.29], [-5.05, 1.25, 37.55], [-6.47, -1.17, 37.07], [-11.21, 0.39, 58.06], [-9.35, -1.3, 57.93], [-8.28, 5.47, 56.82], [-9.82, 2.79, 56.28], [-8.6, -0.01, 56.01], [-1.33, 2.76, 55.24], [-7.07, 2.66, 54.28], [-10.6, 1.46, 53.58], [-8.47, 0.22, 53.58], [-9.78, -2.05, 52.8], [-9.14, 4.0, 51.95], [-8.07, 0.93, 51.32], [-11.24, 0.31, 50.7], [-6.35, 3.91, 49.85], [-9.84, 2.77, 49.05], [-7.71, 1.54, 49.05], [-9.08, -0.83, 48.25], [-8.44, 5.23, 47.39], [-7.36, 2.15, 46.77], [-10.54, 1.53, 46.14], [-5.64, 5.13, 45.29], [-9.14, 3.99, 44.49], [-7.0, 2.77, 44.49], [-8.37, 0.4, 43.69], [-7.73, 6.45, 42.84], [-6.65, 3.38, 42.22], [-9.88, 2.71, 41.75], [-0.75, 3.82, 40.6], [-8.39, 5.27, 39.94], [-6.3, 4.0, 39.88], [-7.77, 1.6, 39.41], [-9.22, -0.96, 38.44], [-6.28, 4.11, 37.28], [-9.35, 3.72, 37.61], [-10.7, 1.31, 36.7], [-4.82, 6.54, 58.06], [-2.96, 4.85, 57.93], [-10.41, -3.13, 56.82], [-3.43, 8.94, 56.28], [-2.21, 6.14, 56.01], [-5.59, 5.21, 55.24], [-11.33, 5.12, 54.28], [-4.21, 7.61, 53.58], [-2.08, 6.37, 53.58], [-3.4, 4.1, 52.8], [-2.75, 10.15, 51.95], [-1.68, 7.08, 51.32], [-4.86, 6.46, 50.7], [-10.6, 6.37, 49.85], [-3.45, 8.92, 49.05], [-11.97, 4.0, 49.05], [-2.69, 5.32, 48.25], [-10.57, -3.38, 47.39], [-11.62, 4.61, 46.77], [-4.15, 7.68, 46.14], [-9.9, 7.59, 45.29], [-2.75, 10.14, 44.49], [-11.26, 5.23, 44.49], [-1.98, 6.54, 43.69], [-9.86, -2.16, 42.84], [-10.91, 5.83, 42.22], [-3.49, 8.85, 41.75], [-4.97, 6.25, 40.59], [-10.53, -3.33, 39.94], [-10.51, 6.54, 39.93], [-11.99, 3.97, 39.37], [-2.8, 5.14, 38.37], [-10.47, 6.59, 37.44], [-2.88, 9.83, 37.6], [-4.28, 7.45, 36.7]], "relaxed_positions_A": [[-6.38, 3.69, 6.74], [-6.38, 1.24, 8.51], [-8.51, 2.46, 10.26], [-6.39, 3.69, 11.98], [-6.39, 1.23, 13.76], [-8.52, 2.46, 16.94], [-8.52, 0.0, 18.71], [-6.39, 1.23, 20.44], [-8.52, 2.46, 22.17], [-8.52, 0.0, 23.95], [-6.39, 1.23, 27.13], [-8.52, 2.46, 28.91], [-8.52, 0.05, 30.67], [-6.3, 1.37, 32.61], [-8.53, 2.57, 34.34], [-8.51, 7.38, 6.74], [-8.51, 4.92, 8.51], [-10.64, 6.15, 10.26], [-8.52, 7.38, 11.98], [-8.52, 4.92, 13.76], [-10.65, 6.15, 16.94], [-10.65, 3.69, 18.71], [-8.52, 4.92, 20.44], [-10.65, 6.15, 22.17], [-10.65, 3.69, 23.95], [-8.52, 4.92, 27.13], [-10.65, 6.15, 28.91], [-10.62, 3.69, 30.68], [-8.52, 4.92, 32.34], [-10.68, 6.15, 34.04], [-2.12, 3.69, 6.74], [-2.12, 1.24, 8.51], [-4.25, 2.46, 10.26], [-2.13, 3.69, 11.98], [-2.13, 1.23, 13.76], [-4.26, 2.46, 16.94], [-4.26, 0.0, 18.71], [-2.13, 1.23, 20.44], [-4.26, 2.46, 22.17], [-4.26, 0.0, 23.95], [-2.13, 1.23, 27.13], [-4.26, 2.46, 28.91], [-4.23, 0.0, 30.65], [-2.45, 1.55, 32.5], [-4.51, 2.18, 35.05], [-4.25, 7.38, 6.74], [-4.25, 4.92, 8.51], [-6.38, 6.15, 10.26], [-4.26, 7.38, 11.98], [-4.26, 4.92, 13.76], [-6.39, 6.15, 16.94], [-6.39, 3.69, 18.71], [-4.26, 4.92, 20.44], [-6.39, 6.15, 22.17], [-6.39, 3.69, 23.95], [-4.26, 4.92, 27.13], [-6.39, 6.15, 28.91], [-6.39, 3.7, 30.63], [-4.18, 4.59, 32.41], [-6.3, 6.1, 34.08], [-4.25, 0.0, 6.74], [-6.38, 8.61, 8.51], [-6.38, -1.23, 10.26], [-4.26, 0.0, 11.98], [-6.39, 8.61, 13.76], [-6.39, -1.23, 16.94], [-8.52, 7.38, 18.71], [-6.39, 8.61, 20.44], [-6.39, -1.23, 22.17], [-8.52, 7.38, 23.95], [-6.39, 8.61, 27.13], [-6.39, -1.23, 28.91], [-8.62, 7.33, 30.66], [-6.21, 8.65, 32.27], [-6.41, -1.32, 33.88], [-8.51, 0.0, 6.74], [-8.51, -2.45, 8.51], [-10.64, -1.23, 10.26], [-8.52, 0.0, 11.98], [-8.52, -2.46, 13.76], [-10.65, -1.23, 16.94], [-10.65, -3.69, 18.71], [-8.52, -2.46, 20.44], [-10.65, -1.23, 22.17], [-10.65, -3.69, 23.95], [-8.52, -2.46, 27.13], [-10.65, -1.23, 28.91], [-0.04, -0.03, 30.62], [-8.61, -2.52, 32.21], [-10.71, -1.2, 34.16], [-10.64, 3.69, 6.74], [-10.64, 1.24, 8.51], [-2.12, 6.15, 10.26], [-10.65, 3.69, 11.98], [-10.65, 1.23, 13.76], [-2.13, 6.15, 16.94], [-2.13, 3.69, 18.71], [-10.65, 1.23, 20.44], [-2.13, 6.15, 22.17], [-2.13, 3.69, 23.95], [-10.65, 1.23, 27.13], [-2.13, 6.15, 28.91], [-2.06, 3.66, 30.66], [-10.51, 1.27, 32.35], [-2.16, 6.12, 34.08], [-10.64, -3.69, 6.74], [-2.12, 8.61, 8.51], [-4.25, 9.84, 10.26], [-2.13, 11.07, 11.98], [-2.13, 8.61, 13.76], [-4.26, 9.84, 16.94], [-4.26, 7.38, 18.71], [-2.13, 8.61, 20.44], [-4.26, 9.84, 22.17], [-4.26, 7.38, 23.95], [-2.13, 8.61, 27.13], [-4.26, 9.84, 28.91], [-4.22, 7.42, 30.59], [-2.25, 8.64, 32.33], [-4.24, 9.88, 34.23], [-6.97, -2.08, 57.98], [-7.24, 7.3, 57.86], [-4.04, 3.0, 56.75], [-5.58, 0.32, 56.2], [-6.49, 8.58, 55.93], [-9.87, 7.66, 55.16], [-2.82, 0.19, 54.21], [-6.35, -1.01, 53.51], [-6.36, 8.82, 53.51], [-7.67, 6.54, 52.73], [-4.9, 1.53, 51.88], [-5.95, 9.52, 51.25], [-7.0, -2.16, 50.63], [-2.1, 1.43, 49.78], [-5.6, 0.3, 48.97], [-3.47, -0.93, 48.97], [-6.96, 7.77, 48.17], [-4.19, 2.76, 47.32], [-3.12, -0.32, 46.7], [-6.3, -0.94, 46.07], [-1.4, 2.66, 45.22], [-4.89, 1.52, 44.42], [-2.76, 0.3, 44.42], [-6.26, 8.99, 43.62], [-3.49, 3.98, 42.77], [-2.41, 0.9, 42.14], [-5.6, 0.3, 41.51], [-7.12, -2.35, 40.72], [-4.15, 2.81, 39.84], [-2.06, 1.49, 39.77], [-3.29, -0.97, 39.34], [-6.99, 7.59, 38.34], [-1.74, 1.69, 37.32], [-5.02, 1.33, 37.37], [-6.47, -1.2, 37.06], [-11.23, 0.38, 57.98], [-9.37, -1.31, 57.86], [-8.3, 5.46, 56.75], [-9.84, 2.78, 56.2], [-8.62, -0.02, 55.93], [-1.35, 2.74, 55.16], [-7.08, 2.65, 54.21], [-10.61, 1.45, 53.51], [-8.49, 0.21, 53.51], [-9.8, -2.06, 52.73], [-9.16, 3.99, 51.88], [-8.08, 0.92, 51.25], [-11.26, 0.3, 50.63], [-6.36, 3.89, 49.78], [-9.86, 2.76, 48.97], [-7.73, 1.53, 48.97], [-9.09, -0.84, 48.17], [-8.45, 5.22, 47.32], [-7.38, 2.14, 46.7], [-10.55, 1.52, 46.07], [-5.66, 5.12, 45.22], [-9.15, 3.98, 44.42], [-7.02, 2.76, 44.42], [-8.39, 0.38, 43.62], [-7.75, 6.44, 42.77], [-6.67, 3.36, 42.14], [-9.88, 2.74, 41.61], [-0.76, 3.83, 40.63], [-8.41, 5.3, 39.9], [-6.34, 3.96, 39.77], [-7.86, 1.67, 39.34], [-9.24, -0.95, 38.34], [-6.3, 4.35, 37.31], [-9.34, 3.74, 37.47], [-10.78, 1.33, 36.68], [-4.84, 6.53, 57.98], [-2.98, 4.84, 57.86], [-10.43, -3.15, 56.75], [-3.45, 8.93, 56.2], [-2.23, 6.13, 55.93], [-5.61, 5.2, 55.16], [-11.34, 5.11, 54.21], [-4.22, 7.6, 53.51], [-2.1, 6.36, 53.51], [-3.41, 4.08, 52.73], [-2.77, 10.14, 51.88], [-1.69, 7.06, 51.25], [-4.87, 6.44, 50.63], [-10.62, 6.35, 49.78], [-3.47, 8.9, 48.97], [-11.99, 3.99, 48.97], [-2.71, 5.31, 48.17], [-10.58, -3.39, 47.32], [-11.64, 4.6, 46.7], [-4.17, 7.67, 46.07], [-9.92, 7.58, 45.22], [-2.76, 10.13, 44.42], [-11.28, 5.21, 44.42], [-2.0, 6.53, 43.62], [-9.88, -2.17, 42.77], [-10.93, 5.82, 42.14], [-3.48, 8.88, 41.62], [-4.97, 6.26, 40.61], [-10.51, -3.32, 39.91], [-10.54, 6.49, 39.83], [-11.99, 4.0, 39.32], [-2.81, 5.15, 38.32], [-10.48, 6.62, 37.37], [-2.88, 9.87, 37.49], [-4.24, 7.44, 36.63]], "largest_force_eV_per_A": 0.03}, "notes_on_the_results": {"warnings": ["Spin–orbit coupling may close or invert Bi₂Te₂S's gap, so its edges may be out by a few tenths of an eV.", "The slab of Sr₄P₂O carries a field. The values are less sure for that.", "The comparison with measurements had no search of the whole zone, and took every spin–orbit shift from r²SCAN, so it doesn't test how the edges of Bi₂Te₂S are found here."], "why_null": "Values of valence_offset_eV, conduction_offset_eV, interface_dipole_eV, alignment and other_endings that aren't known to be sound are left out."}, "run_times": ["structure search with the learned potential PET-MAD and D3 (225 atoms): 363 s on 16 vCPUs (AMD EPYC).", "r²SCAN+rVV10 potentials and edges of a bulk crystal in our DFT code, 2 runs (5 to 7 atoms): 6 to 14 s each on 16 vCPUs (AMD EPYC).", "HSE06 band edges of a bulk crystal in our DFT code, 2 runs (5 to 7 atoms): 9 to 16 s each on 16 vCPUs (AMD EPYC).", "r²SCAN+rVV10 relaxation of a slab in our DFT code (225 atoms): 3,388 s on 60 vCPUs (Intel Xeon).", "r²SCAN+rVV10 single point of a slab in our DFT code, 5 runs (105 to 225 atoms): 62 to 623 s each on 16 vCPUs (AMD EPYC, Intel Xeon).", "r²SCAN+rVV10 relaxation of a slab in our DFT code, 4 runs (105 to 225 atoms): 120 to 1,871 s each on 16 vCPUs (AMD EPYC, Intel Xeon).", "r²SCAN+rVV10 relaxation of a slab in our DFT code, with no result as it stopped with an error, 2 runs: 454 to 945 s each on 16 vCPUs (AMD EPYC, Intel Xeon).", "HSE06 band edges of Bi₂Te₂S, at listed points and over the zone, in our DFT code (5 atoms): 21 s on 16 vCPUs (Intel Xeon).", "HSE06 band edges of Bi₂Te₂S over the zone, without and with spin–orbit coupling, each started from r²SCAN, in our DFT code (5 atoms): 418 s on 16 vCPUs (Intel Xeon).", "HSE06 band edges of Sr₄P₂O, at listed points and over the zone, in our DFT code (7 atoms): 11 s on 16 vCPUs (AMD EPYC)."]}